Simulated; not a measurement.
{"series": "Ordered monolayers: R–COOH → RCOO* + ½ H₂; bare Ru(0001); 4.54 molecules per nm²", "what_changes": "the tail", "about": "These values are gathered from the members' own records, and the series may have further members that aren't given here. A pair of members is compared in the methods that have both. The methods disagree on it if two put it in opposite orders, each by more than any stated margin, and it's otherwise too close to tell if one is within that margin. Signs are counted likewise. A percentage is null where the mean size is within the margin. Agreement between methods doesn't show that they're right.", "quantities": [{"quantity": "the energy of the equation, per molecule, in eV", "methods_and_checks": ["Plane-wave PAW DFT in VASP 6.6.1, at 0 K with no vibrations. rev-vdW-DF2 relaxed the structures, and r²SCAN+rVV10, optB88-vdW and BEEF-vdW are single points on those. These calculations missed our marks against measured monolayers, as their changes of work function are off by 69 to 87%, mostly too negative, and their energies are unchecked. A second, harder search of 55 random layers found a packing over 0.1 eV lower for 3 of them, by up to 0.3 eV (16%). It moved their changes of work function, which depend strongly on the packing, by about 0.14 eV (12%) on average, and by up to 1.6 eV."], "members": [{"member": "R = ethyl", "rev-vdW-DF2": -1.55, "r²SCAN+rVV10": -1.72, "optB88-vdW": -1.68, "BEEF-vdW": -1.15}, {"member": "R = butyl", "rev-vdW-DF2": -1.72, "r²SCAN+rVV10": -1.9, "optB88-vdW": -1.92, "BEEF-vdW": -1.25}, {"member": "R = phenyl", "rev-vdW-DF2": -1.69, "r²SCAN+rVV10": -1.91, "optB88-vdW": -1.89, "BEEF-vdW": -1.21}, {"member": "R = benzyl", "note": "This layer is overcrowded: in rev-vdW-DF2 that of 3.17 per nm², at -2.44 eV a molecule, is lower even per area.", "rev-vdW-DF2": -1.65, "r²SCAN+rVV10": -1.89, "optB88-vdW": -1.89, "BEEF-vdW": -0.99}, {"member": "R = octyl", "rev-vdW-DF2": -1.97, "r²SCAN+rVV10": -2.16, "optB88-vdW": -2.32, "BEEF-vdW": -1.47}, {"member": "R = 11-aminoundecyl", "rev-vdW-DF2": -2.26, "r²SCAN+rVV10": -2.47, "optB88-vdW": -2.74, "BEEF-vdW": -1.7}, {"member": "R = 11-hydroxyundecyl", "rev-vdW-DF2": -2.26, "r²SCAN+rVV10": -2.46, "optB88-vdW": -2.73, "BEEF-vdW": -1.67}, {"member": "R = undec-10-enyl", "rev-vdW-DF2": -2.15, "r²SCAN+rVV10": -2.34, "optB88-vdW": -2.6, "BEEF-vdW": -1.62}, {"member": "R = undecyl", "rev-vdW-DF2": -2.26, "r²SCAN+rVV10": -2.46, "optB88-vdW": -2.71, "BEEF-vdW": -1.64}, {"member": "R = 12,12,12-trifluorododecyl", "rev-vdW-DF2": -2.34, "r²SCAN+rVV10": -2.56, "optB88-vdW": -2.87, "BEEF-vdW": -1.82}, {"member": "R = biphenyl-4-yl", "rev-vdW-DF2": -2.0, "r²SCAN+rVV10": -2.21, "optB88-vdW": -2.35, "BEEF-vdW": -1.48}, {"member": "R = dodecyl", "rev-vdW-DF2": -2.33, "r²SCAN+rVV10": -2.52, "optB88-vdW": -2.82, "BEEF-vdW": -1.78}, {"member": "R = octadecyl", "rev-vdW-DF2": -2.78, "r²SCAN+rVV10": -2.94, "optB88-vdW": -3.49, "BEEF-vdW": -2.13}], "agreement": {"margin": 0.1, "all methods": {"on_each_member's_sign": {"agree": 13, "disagree": 0}, "on_each_pair's_order": {"agree": 58, "disagree": 1, "too_close_to_tell": 19}}, "r²SCAN+rVV10 against rev-vdW-DF2": {"on_each_member's_sign": {"agree": 13, "disagree": 0}, "on_each_pair's_order": {"agree": 63, "disagree": 0, "too_close_to_tell": 15}, "mean_difference": -0.198, "mean_absolute_difference_as_percent_of_the_mean_size": 9.6, "mean_absolute_difference_in_changes_between_members_as_percent_of_their_mean_size": 6.3}, "optB88-vdW against rev-vdW-DF2": {"on_each_member's_sign": {"agree": 13, "disagree": 0}, "on_each_pair's_order": {"agree": 63, "disagree": 0, "too_close_to_tell": 15}, "mean_difference": -0.388, "mean_absolute_difference_as_percent_of_the_mean_size": 18.7, "mean_absolute_difference_in_changes_between_members_as_percent_of_their_mean_size": 46.4}, "BEEF-vdW against rev-vdW-DF2": {"on_each_member's_sign": {"agree": 13, "disagree": 0}, "on_each_pair's_order": {"agree": 58, "disagree": 0, "too_close_to_tell": 20}, "mean_difference": 0.542, "mean_absolute_difference_as_percent_of_the_mean_size": 26.1, "mean_absolute_difference_in_changes_between_members_as_percent_of_their_mean_size": 21.5}}}, {"quantity": "the change of work function, in eV", "methods_and_checks": ["Plane-wave PAW DFT in VASP 6.6.1, at 0 K with no vibrations. rev-vdW-DF2 relaxed the structures, and r²SCAN+rVV10, optB88-vdW and BEEF-vdW are single points on those. These calculations missed our marks against measured monolayers, as their changes of work function are off by 69 to 87%, mostly too negative, and their energies are unchecked. A second, harder search of 55 random layers found a packing over 0.1 eV lower for 3 of them, by up to 0.3 eV (16%). It moved their changes of work function, which depend strongly on the packing, by about 0.14 eV (12%) on average, and by up to 1.6 eV."], "members": [{"member": "R = ethyl", "rev-vdW-DF2": -1.66, "r²SCAN+rVV10": -1.65, "optB88-vdW": -1.61, "BEEF-vdW": -1.47}, {"member": "R = butyl", "rev-vdW-DF2": -1.59, "r²SCAN+rVV10": -1.58, "optB88-vdW": -1.53, "BEEF-vdW": -1.41}, {"member": "R = phenyl", "rev-vdW-DF2": -1.83, "r²SCAN+rVV10": -1.84, "optB88-vdW": -1.78, "BEEF-vdW": -1.66}, {"member": "R = benzyl", "note": "This layer is overcrowded: in rev-vdW-DF2 that of 3.17 per nm², at -2.44 eV a molecule, is lower even per area.", "rev-vdW-DF2": -1.39, "r²SCAN+rVV10": -1.38, "optB88-vdW": -1.33, "BEEF-vdW": -1.21}, {"member": "R = octyl", "rev-vdW-DF2": -1.52, "r²SCAN+rVV10": -1.51, "optB88-vdW": -1.47, "BEEF-vdW": -1.33}, {"member": "R = 11-aminoundecyl", "rev-vdW-DF2": -2.45, "r²SCAN+rVV10": -2.48, "optB88-vdW": -2.39, "BEEF-vdW": -2.23}, {"member": "R = 11-hydroxyundecyl", "rev-vdW-DF2": -1.88, "r²SCAN+rVV10": -1.9, "optB88-vdW": -1.82, "BEEF-vdW": -1.66}, {"member": "R = undec-10-enyl", "rev-vdW-DF2": -1.44, "r²SCAN+rVV10": -1.44, "optB88-vdW": -1.39, "BEEF-vdW": -1.25}, {"member": "R = undecyl", "rev-vdW-DF2": -1.56, "r²SCAN+rVV10": -1.56, "optB88-vdW": -1.51, "BEEF-vdW": -1.37}, {"member": "R = 12,12,12-trifluorododecyl", "rev-vdW-DF2": 0.36, "r²SCAN+rVV10": 0.38, "optB88-vdW": 0.41, "BEEF-vdW": 0.57}, {"member": "R = biphenyl-4-yl", "rev-vdW-DF2": -2.0, "r²SCAN+rVV10": -2.03, "optB88-vdW": -1.96, "BEEF-vdW": -1.83}, {"member": "R = dodecyl", "rev-vdW-DF2": -1.52, "r²SCAN+rVV10": -1.5, "optB88-vdW": -1.47, "BEEF-vdW": -1.32}, {"member": "R = octadecyl", "rev-vdW-DF2": -1.65, "r²SCAN+rVV10": -1.65, "optB88-vdW": -1.59, "BEEF-vdW": -1.45}], "agreement": {"margin": 0.3, "all methods": {"on_each_member's_sign": {"agree": 13, "disagree": 0}, "on_each_pair's_order": {"agree": 39, "disagree": 0, "too_close_to_tell": 39}}, "r²SCAN+rVV10 against rev-vdW-DF2": {"on_each_member's_sign": {"agree": 13, "disagree": 0}, "on_each_pair's_order": {"agree": 40, "disagree": 0, "too_close_to_tell": 38}, "mean_difference": -0.000769, "mean_absolute_difference_as_percent_of_the_mean_size": 0.8, "mean_absolute_difference_in_changes_between_members_as_percent_of_their_mean_size": 3.3}, "optB88-vdW against rev-vdW-DF2": {"on_each_member's_sign": {"agree": 13, "disagree": 0}, "on_each_pair's_order": {"agree": 40, "disagree": 0, "too_close_to_tell": 38}, "mean_difference": 0.0531, "mean_absolute_difference_as_percent_of_the_mean_size": 3.3, "mean_absolute_difference_in_changes_between_members_as_percent_of_their_mean_size": 1.1}, "BEEF-vdW against rev-vdW-DF2": {"on_each_member's_sign": {"agree": 13, "disagree": 0}, "on_each_pair's_order": {"agree": 39, "disagree": 0, "too_close_to_tell": 39}, "mean_difference": 0.193, "mean_absolute_difference_as_percent_of_the_mean_size": 12.0, "mean_absolute_difference_in_changes_between_members_as_percent_of_their_mean_size": 3.3}}}]}